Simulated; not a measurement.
{"formula": "Ca3BiRu4O14", "space_group": "R-3m", "property": "orbital make-up of the electronic states", "method": {"name": "r²SCAN, with Löwdin's projections of the states", "program": "our DFT code", "known_error": "In our tests on 61 crystals, our DFT code and VASP agreed within 0.05 eV on a centre and 1 point on a share nine times in ten, but another choice of orbitals often changes a share by 10 to 60% of itself, and typically moves a centre by 0.1 eV, or by 0.3 for an early metal's d and 0.7 for a metal's p."}, "notes": ["Our DFT code projects the states on free atoms' orbitals, made orthogonal by Löwdin's method, and our own script averages over energy, so counts and shares are approximate.", "A shell's centre is the mean energy of the middle 80% of its filled states, over all its element's atoms, and its marks are the means around their 10% and 90% points. Its count includes its share of the bonds, so a formally empty shell has one too.", "What a shell has below the lowest energy that is counted, as in the 2s bands of N, O and F, is left out, so its count can be short.", "Energies are from the valence-band top, and states are counted down to −12 eV, or −17 for Bi 6s. A shell may have gaps between its marks, so its centre is a mean and needn't be a level. Weight in a distant band can pull a mark far out, and the centre too.", "The shares of the highest filled and the lowest empty state are means over any states that are degenerate with them. Those within 0.3 eV can differ, since a flatter band nearby can outweigh that state.", "The rest of the states lies in shells that aren't named, such as most elements' outer s, or in no orbital, as between the atoms. Most metals' empty p shells aren't projected on, so their neighbours' counts and shares take in part of that weight.", "The empty d shell of Ca is projected on for the shares, and not for the counts.", "The d shell of Ca is wide enough to take in part of the neighbours' states, so its weight in the filled states can be too high.", "These states are calculated without spin–orbit coupling, which would split Bi 6p.", "The remaining notes are on the crystal's structure and ground state.", "With spin–orbit coupling a gap in r²SCAN is usually too narrow, so it needn't be nearer the real one than the gap without.", "The magnetic orders were compared without spin–orbit coupling, which is strong on Ru, and can change which is lowest.", "r²SCAN can choose the wrong magnetic order, or give one to a crystal that really has none."], "caution": "The crystal's structure or ground state is in some doubt; see the notes after the results.", "structure": {"cell": {"a": 7.201, "c": 17.653}, "sites": [["Ca", "9d", 0.5, 0, 0.5], ["Bi", "3a", 0, 0, 0], ["Ru", "3b", 0, 0, 0.5], ["Ru", "9e", 0.5, 0, 0], ["O", "6c", 0, 0, 0.1225], ["O", "18h", 0.1314, 0.8686, 0.4403], ["O", "18h", 0.1372, 0.8628, 0.6888]], "relaxed_in": "r²SCAN", "starting_structure": "a guess, made by putting other elements into another crystal's structure, and relaxing or resizing it with learned potentials"}, "values": {"filled_shells": {"Bi 6s": {"electrons_per_atom": 1.6, "centre_eV": -9.04, "lower_mark_eV": -10.1, "upper_mark_eV": -1.9}, "Bi 6p": {"electrons_per_atom": 1.3, "centre_eV": -4.38, "lower_mark_eV": -6.8, "upper_mark_eV": -1.1}, "Ru 4d": {"electrons_per_atom": 5.7, "centre_eV": -4.21, "lower_mark_eV": -7.3, "upper_mark_eV": -0.7}, "O 2p": {"electrons_per_atom": 5.0, "centre_eV": -3.81, "lower_mark_eV": -6.8, "upper_mark_eV": -1.5}}, "shares_within_0.3_eV_of_the_valence_band_top_percent": {"Ru 4d": 66, "O 2p": 26, "Bi 6p": 4, "Bi 6s": 1, "Ca 3d": 1, "the rest": 2}, "shares_within_0.3_eV_of_the_conduction_band_bottom_percent": {"Ru 4d": 67, "O 2p": 28, "Ca 3d": 1, "Bi 6s": 1, "the rest": 4}, "shares_of_the_highest_filled_state_percent": {"Ru 4d": 68, "O 2p": 25, "Bi 6p": 5, "Ca 3d": 1, "the rest": 2}, "shares_of_the_lowest_empty_state_percent": {"Ru 4d": 68, "O 2p": 25, "Bi 6s": 2, "Ca 3d": 1, "the rest": 4}}, "ground_state": {"method": "r²SCAN", "program": "our DFT code", "energy_above_hull_meV_per_atom": 0, "magnetic_order": "antiferromagnetic"}, "notes_on_the_results": {"notes": ["The remaining notes are on the crystal's structure and ground state.", "In its magnetic order, a distortion shifts atoms by up to 0.05 Å, which is averaged out in the structure that is given.", "Without a U, the gap in r²SCAN of a compound with moments on an open d shell can be several times too narrow."]}, "run_times": {"this_property": ["Our DFT code, r²SCAN single point with density of states, 2 runs (44 atoms, 48 k-points, 384-point k-mesh for the density of states, spin-polarised): 17 min each on 16 vCPUs (AMD EPYC).", "Of these, the runs added for the analysis of the shells (methods run: r²SCAN) used 4.5 vCPU-hours.", "Of these, the runs added for the analysis of the band edges (methods run: r²SCAN) used 4.6 vCPU-hours.", "A calculation may also rest on runs that weren't added for it."]}}